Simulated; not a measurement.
{"series": "Pairs of N on a site of O with a defect on a site of Ga in β-Ga2O3, at the charge +3", "what_changes": "the partner", "about": "These values are gathered from the members' own records, and the series may have further members that aren't given here. A pair of members is compared in the methods that have both. The methods disagree on it if two put it in opposite orders, each by more than any stated margin, and it's otherwise too close to tell if one is within that margin. Signs are counted likewise. A percentage is null where the mean size is within the margin. Agreement between methods doesn't show that they're right.", "quantities": [{"quantity": "the relaxation volume with the Fermi level tied to the conduction band's edge, in Å³", "methods_and_checks": ["Plane-wave PAW DFT, from supercells' stresses, with each method on its own lattice. Against measurements, and as a share of their mean size, HSE06 missed the volumes of 12 dopants in Si, Ge, GaAs and diamond by 20% on average, the pressure shifts of 16 levels in Si, Ge, GaAs and InP by 19%, and the traceless dipoles of 6 defects in Si and diamond by 26%, with every clear sign right. Most of those levels' shifts are largely the band's own. No other host was checked, and so no oxide or nitride."], "members": [{"member": "Ca on a site of Ga", "HSE06": 42.6, "DD-r²SCAN": 40.6, "r²SCAN": 40.5}, {"member": "Li on a site of Ga", "HSE06": 31.0, "DD-r²SCAN": 29.4, "r²SCAN": 29.3}, {"member": "Mg on a site of Ga", "HSE06": 34.5, "DD-r²SCAN": 33.0, "r²SCAN": 32.9}, {"member": "a vacancy of Ga"}]}]}